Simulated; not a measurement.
{"formula": "AcB2O4Br", "space_group": "P-1", "property": "Bader charges", "method": {"name": "r²SCAN, with Bader's analysis of the density", "program": "our DFT code", "known_error": "In our tests on over 100 crystals, our DFT code's and VASP's mean charges of an element differed by 0.01 e in the median, and by about 0.3 e at most, in perchlorates, where our DFT code's match a calculation with all the electrons."}, "notes": ["Sites are numbered by element in the order of the structure's list, and are given only where an element's atoms differ by 0.05 e or more.", "A Bader charge is not an oxidation state: in a salt it's usually smaller, and in an alloy it also counts how the atoms share the space.", "Our own script averages the atoms' charges, and gives any maximum of the density on a bond between two like atoms of a non-metal or metalloid to those atoms.", "The values leave out spin–orbit coupling.", "The remaining notes are on the crystal's structure and ground state.", "The gap in r²SCAN is typically 20 to 30% too narrow, by our tests."], "values": {"mean_charges_e": {"Ac": 2.36, "B": 2.43, "O": -1.62, "Br": -0.74}, "charges_of_unlike_sites_e": {"O1": -1.65, "O2": -1.59, "O3": -1.58, "O4": -1.65}, "mean_basin_volumes_Å3": {"Ac": 21.6, "B": 1.5, "O": 14.8, "Br": 35.8}}, "structure": {"cell": {"a": 4.308, "b": 6.789, "c": 8.736, "alpha": 81.81, "beta": 89.7, "gamma": 72.13}, "sites": [["Ac", "2i", 0.2211, 0.0301, 0.2155], ["B", "2i", 0.1603, 0.3524, 0.8606], ["B", "2i", 0.4415, 0.4401, 0.1803], ["O", "2i", 0.1062, 0.469, 0.1671], ["O", "2i", 0.1603, 0.1583, 0.9181], ["O", "2i", 0.3659, 0.7563, 0.8035], ["O", "2i", 0.4669, 0.3793, 0.8329], ["Br", "2i", 0.1447, 0.2176, 0.5416]], "relaxed_in": "r²SCAN", "starting_structure": "a guess, made by putting other elements into another crystal's structure, and relaxing or resizing it with learned potentials"}, "ground_state": {"method": "r²SCAN", "program": "our DFT code", "energy_above_hull_meV_per_atom": 0, "magnetic_order": "none"}, "run_times": {"this_property": ["Our DFT code, r²SCAN single point with Bader charges (16 atoms, 180 k-points): 30 s on 16 vCPUs (Intel Xeon)."]}}